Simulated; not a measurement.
{"formula": "CeMgPd5P2", "space_group": "P4/mmm", "property": "plasma frequency and Fermi velocity", "method": {"name": "r²SCAN", "program": "The DFT code and BoltzTraP2 26.3.1", "known_error": "In our tests on 28 metals, its plasma frequencies missed the measured ones by 13% in the median and were mostly too high, most of all in the magnets Fe and FeSn, at 1.7 and 2.6 times the measured."}, "notes": ["BoltzTraP2 interpolated the bands from 147 irreducible k-points. The sums over the Fermi surface are at 300 K, without spin–orbit coupling. The plasma frequency is Drude's, unscreened. All electrons are taken to have one mean free path λ, which isn't calculated. Correlations that make electrons heavier are left out.", "These are the figures of the magnetic order that is given, and can change much with that order.", "Where Ce's 4f states lie at the Fermi level, their correlation can make the real velocity and plasma frequency far lower.", "The remaining notes are on the crystal's structure and ground state.", "r²SCAN leaves the 4f electron of trivalent Ce at the Fermi level, which can make an insulator a metal. A partly filled 4f shell has several states in r²SCAN, and a calculation can end in one that is up to 0.1 eV per atom above the lowest.", "r²SCAN can give a metal moments that are too large, or that the real one lacks, and can choose the wrong order."], "caution": "The crystal's structure or ground state is in some doubt; see the notes after the results.", "values": {"plasma_frequency_eV": 3.14, "rms_fermi_velocity_1e5_m_per_s": 5.26, "resistivity_times_mean_free_path_1e-16_ohm_m2": 27.5, "lowest_plasma_frequency_eV": 2.57, "highest_plasma_frequency_eV": 3.39, "resistivity_times_mean_free_path_along_best_axis_1e-16_ohm_m2": 24.1, "resistivity_times_mean_free_path_along_worst_axis_1e-16_ohm_m2": 38.2, "spin_polarisation_of_current_percent": -5}, "structure": {"cell": {"a": 4.118, "c": 8.608}, "sites": [["Ce", "1a", 0, 0, 0], ["Mg", "1b", 0, 0, 0.5], ["Pd", "1d", 0.5, 0.5, 0.5], ["Pd", "4i", 0, 0.5, 0.2778], ["P", "2h", 0.5, 0.5, 0.1322]], "relaxed_in": "r²SCAN", "starting_structure": "a guess, made by putting other elements into another crystal's structure, and relaxing or resizing it with learned potentials"}, "ground_state": {"method": "r²SCAN", "program": "dft", "energy_above_hull_meV_per_atom": 0, "magnetic_order": "ferromagnetic", "kind_of_order_is_decided_in_this_method": false}, "notes_on_the_results": {"notes": ["The plasma frequency is 3.39 eV in the ab plane and 2.57 along c, with a root mean square of 3.14.", "The resistivity times λ is 24.1 × 10⁻¹⁶ Ω m² in the ab plane and 38.2 along c, with a harmonic mean of 27.5.", "The mean plasma frequency is 2.17 eV for the majority spin and 2.28 eV for the minority spin, which add in squares. In these sums the two spins have 0.12 and 0.10 states per eV and atom, with root-mean-square velocities of 4.93 and 5.63 × 10⁵ m/s. With one relaxation time, the current's spin polarisation is 5%, in favour of the minority spin.", "The remaining notes are on the crystal's structure and ground state.", "The magnetic order is undecided, since the lowest states are too close to rank with confidence.", "The magnetic order is in doubt, since the runs that ranked the orders may have filled the orbitals differently."]}, "run_times": {"this_property": ["r²SCAN single point with band energies, 5 runs (9 atoms, 576 k-points, spin-polarised): from 41 s (bands at 147 k-points) to 3.2 min (bands at 320 k-points) on 16 vCPUs (Intel Xeon), summing to 7.5 min.", "BoltzTraP2, band interpolation and Boltzmann transport, 2 runs (9 atoms, 11 bands): 5 s (147 irreducible k-points) and 6 s (60 irreducible k-points) on 4 vCPUs (AMD EPYC).", "Together these used 2.0 vCPU-hours."]}}